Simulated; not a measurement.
{"property": "wetting of a surface by a metal: the energies of its first pseudomorphic layers", "metal": "W", "substrate": "Zn(0001)", "series": ["Whole layers on Zn(0001), by the metal", "Whole layers of W, by the substrate"], "slab": "The slab was cut from the bulk crystal, and its lowest 2 atoms are held. Its cell has 8 atoms.", "method": "Plane-wave PAW DFT, with a dipole correction, a 18×18 k-mesh and 0.15 eV of Gaussian smearing, from which the energies are extrapolated to none. r²SCAN+rVV10 (cutoff 450 eV) chose the structures. PBEsol (420 eV), rev-vdW-DF2 (420 eV) and RPBE (420 eV) relaxed those again wherever they give a value, with no wider search. Each of these has its own lattice constant, with r²SCAN+rVV10's c/a. In the DFT code each final energy had a search for lower electronic states with collinear spins, which doesn't try every magnetic order. There is no spin–orbit, zero-point or thermal term, and no vibrations were calculated. The free atom is in each method's lowest state, which needn't be the real atom's.", "search": "Each layer has one atom in the face's smallest cell. It was relaxed from each deep hollow of the best stack so far. Each method then relaxed the best again from a shifted start with no symmetry, while the other places may be saddles. The buried layer began as the first, with its atom and the substrate's top one swapped. The face's smallest cell allows nothing with a longer period, such as a slightly denser or looser layer, a dislocation, a ripple, or an alloy or antiferromagnetic order within a layer, any of which could lie lower. The clean face is unreconstructed too, which favours wetting where the real one reconstructs.", "definitions": "A layer's energy is the best stack's with it less the best without it, for each atom, over the unstrained bulk metal. If the first is negative, a whole layer is lower than large islands on this bare surface, so the metal wets it in equilibrium. If it's positive, this pseudomorphic layer alone doesn't wet.", "known_errors": "This method missed our own mark against measurements. In r²SCAN+rVV10 the first layer's sign gave the observed growth in 29 of 35 pairs, and wrongly said 'wets' in 1 and 'does not wet' in 5, while guessing that metals alone are wetted gets 29. Most of the latter misses are cobalt's. Real growth needn't be in equilibrium, and no nitride or carbide was among those pairs. On twelve of their own faces, metals' layers, which should be zero, were within 0.04 eV of it (about 1% of their cohesive energies). The smallest cell can hold a layer that isn't stable. Growing a stack layer by layer can miss a lower one. ", "doubts": ["Some of these results are doubtful; see the notes after them."], "layers'_energies_over_the_bulk_metal_eV": {"layer 1": {"r²SCAN+rVV10": 1.87, "PBEsol": 1.73, "rev-vdW-DF2": 1.71, "RPBE": 1.65}, "layer 2": {"r²SCAN+rVV10": 0.81, "PBEsol": 0.71, "rev-vdW-DF2": 0.61, "RPBE": 0.49}, "layer 3": {"r²SCAN+rVV10": 0.87, "PBEsol": 0.78, "rev-vdW-DF2": 0.71, "RPBE": 0.62}}, "agreement_on_the_sign": {"layer 1": "all 4 methods agree", "layer 2": "all 4 methods agree", "layer 3": "all 4 methods agree"}, "first_layer's_change_of_the_surface_energy_J_per_m2": {"r²SCAN+rVV10": 5.14, "PBEsol": 4.73, "rev-vdW-DF2": 4.59, "RPBE": 4.27}, "first_layer's_binding_against_free_atoms_eV": {"r²SCAN+rVV10": 6.48, "PBEsol": 7.42, "rev-vdW-DF2": 7.02, "RPBE": 6.0}, "first_layer_buried_under_the_substrate's_top_layer_over_lying_on_it_eV": {"r²SCAN+rVV10": -0.55, "PBEsol": -0.54, "rev-vdW-DF2": -0.55, "RPBE": -0.55}, "free_atom's_unpaired_electrons": {"r²SCAN+rVV10": 6.0, "PBEsol": 6.0, "rev-vdW-DF2": 6.0, "RPBE": 6.0}, "bulk_metal_cohesive_energy_eV": {"r²SCAN+rVV10": 8.35, "PBEsol": 9.14, "rev-vdW-DF2": 8.73, "RPBE": 7.65}, "in_r²SCAN+rVV10": {"surface_cell_ang": [[2.594, 0.0], [1.297, 2.247]], "bulk_metal": "bcc, with a = 3.162 Å", "principal_strains_of_the_layers_percent": {"against its own bcc (110)": [0.5, -17.9], "against fcc (111) at the same volume per atom": [-7.9, -7.9]}, "clean_slab": {"work_function_eV": 4.31}, "with 1 layer": {"neighbours_beneath_from_the_first_layer_up": ["3 Zn at 2.77 Å, and straight above Zn at a depth of 4.63 Å"], "top_layer's_other_places_over_this_one_eV": {"3 Zn at 2.77 Å": 0.05}, "bader_charges_from_the_first_layer_up_e": [0.0], "Hirshfeld_moments_from_the_first_layer_up_muB": [0.0], "top_layer's_d_band_centre_within_-10_to_8_eV_of_the_Fermi_level_eV": -0.21, "work_function_eV": 5.69, "atoms_ang": ["Zn 0.000 0.000 2.000", "Zn 2.594 1.498 4.440", "Zn 0.000 0.000 6.825", "Zn 2.594 1.498 9.257", "Zn 0.000 0.000 11.764", "Zn 2.594 1.497 14.264", "Zn 0.000 -0.002 16.672", "Zn 2.594 1.495 18.973", "W 3.892 2.244 21.298"]}, "with 2 layers": {"neighbours_beneath_from_the_first_layer_up": ["1 Zn at 2.79 Å and 2 Zn at 2.81 Å, and straight above Zn at a depth of 4.67 Å", "2 W at 2.80 Å and 1 W at 3.13 Å"], "top_layer's_other_places_over_this_one_eV": {"3 W at 2.89 Å": 0.02}, "bader_charges_from_the_first_layer_up_e": [0.08, -0.05], "Hirshfeld_moments_from_the_first_layer_up_muB": [0.0, 0.0], "top_layer's_d_band_centre_within_-10_to_8_eV_of_the_Fermi_level_eV": 0.05, "work_function_eV": 5.73, "atoms_ang": ["Zn 0.000 0.000 2.000", "Zn 2.594 1.498 4.440", "Zn 0.000 0.001 6.829", "Zn 2.594 1.499 9.260", "Zn 0.000 0.002 11.761", "Zn 2.594 1.498 14.248", "Zn 0.000 -0.002 16.654", "Zn 2.594 1.482 18.949", "W 3.892 2.254 21.323", "W 6.486 4.193 23.783"]}, "with 3 layers": {"neighbours_beneath_from_the_first_layer_up": ["1 Zn at 2.81 Å and 2 Zn at 2.82 Å, and straight above Zn at a depth of 4.69 Å", "2 W at 2.91 Å and 1 W at 2.92 Å, and straight above Zn at a depth of 4.88 Å", "1 W at 2.89 Å and 2 W at 2.92 Å, and straight above W at a depth of 4.99 Å"], "top_layer's_other_places_over_this_one_eV": {"2 W at 2.84 Å and 1 W at 3.05 Å": 0.02}, "bader_charges_from_the_first_layer_up_e": [0.03, 0.06, -0.05], "Hirshfeld_moments_from_the_first_layer_up_muB": [0.0, 0.0, 0.0], "top_layer's_d_band_centre_within_-10_to_8_eV_of_the_Fermi_level_eV": 0.03, "work_function_eV": 5.7, "atoms_ang": ["Zn 0.000 0.000 2.000", "Zn 2.594 1.498 4.440", "Zn 0.000 -0.004 6.825", "Zn 2.594 1.491 9.252", "Zn 0.000 -0.011 11.750", "Zn 2.594 1.485 14.249", "Zn 0.000 -0.013 16.662", "Zn 2.594 1.487 18.967", "W 3.892 2.242 21.349", "W 6.486 3.759 23.849", "W 7.783 4.537 26.344"]}, "with the buried layer": {"top_atoms_ang": ["Zn 2.594 1.507 14.279", "Zn 0.000 0.013 16.591", "W 2.594 1.512 18.936", "Zn 5.189 3.010 21.395"]}}, "notes_on_the_results": {"doubts": ["With the stack of 3, a layer moved from r²SCAN+rVV10's structure by 0.4 Å in RPBE, so that energy is of another structure, which also affects any that is counted from it."]}, "run_times": ["r²SCAN+rVV10 relaxation of a bulk metal in the DFT code, 2 runs (1 to 2 atoms): 9 to 10 s each on 8 vCPUs (AMD EPYC).", "r²SCAN+rVV10 relaxation of a clean slab (8 atoms): 36 s on 16 vCPUs (AMD EPYC).", "r²SCAN+rVV10 relaxation of whole layers, with the search for lower states, in the DFT code, 12 runs (9 to 11 atoms): 117 to 382 s each on 8 vCPUs (AMD EPYC).", "r²SCAN+rVV10 relaxation of whole layers from a shifted start, with no symmetry, in the DFT code, 4 runs (9 to 11 atoms): 62 to 160 s each on 8 vCPUs (AMD EPYC).", "PBEsol relaxation of a bulk metal in the DFT code, 2 runs (1 to 2 atoms): 8 s each on 8 vCPUs (AMD EPYC).", "PBEsol relaxation of a clean slab (8 atoms): 5 s on 16 vCPUs (AMD EPYC).", "PBEsol relaxation of whole layers, with the search for lower states, in the DFT code, 4 runs (9 to 11 atoms): 55 to 77 s each on 8 vCPUs (AMD EPYC).", "PBEsol relaxation of whole layers from a shifted start, with no symmetry, in the DFT code, 4 runs (9 to 11 atoms): 48 to 123 s each on 8 vCPUs (AMD EPYC).", "rev-vdW-DF2 relaxation of a bulk metal in the DFT code, 2 runs (1 to 2 atoms): 12 s each on 8 vCPUs (AMD EPYC).", "rev-vdW-DF2 relaxation of a clean slab (8 atoms): 7 s on 16 vCPUs (AMD EPYC).", "rev-vdW-DF2 relaxation of whole layers, with the search for lower states, in the DFT code, 4 runs (9 to 11 atoms): 74 to 204 s each on 8 vCPUs (AMD EPYC).", "rev-vdW-DF2 relaxation of whole layers from a shifted start, with no symmetry, in the DFT code, 4 runs (9 to 11 atoms): 47 to 153 s each on 8 vCPUs (AMD EPYC).", "RPBE relaxation of a bulk metal in the DFT code, 2 runs (1 to 2 atoms): 7 to 8 s each on 8 vCPUs (AMD EPYC).", "RPBE relaxation of a clean slab (8 atoms): 8 s on 16 vCPUs (AMD EPYC).", "RPBE relaxation of whole layers, with the search for lower states, in the DFT code, 4 runs (9 to 11 atoms): 73 to 301 s each on 8 vCPUs (AMD EPYC).", "RPBE relaxation of whole layers from a shifted start, with no symmetry, in the DFT code, 4 runs (9 to 11 atoms): 53 to 151 s each on 8 vCPUs (AMD EPYC).", "r²SCAN+rVV10 single point of a clean slab, with the search for lower states, in the DFT code (8 atoms): 42 s on 16 vCPUs (AMD EPYC).", "r²SCAN+rVV10 states of a free atom in the DFT code (1 atoms): 31 s on 8 vCPUs (AMD EPYC).", "PBEsol single point of a clean slab, with the search for lower states, in the DFT code (8 atoms): 35 s on 16 vCPUs (AMD EPYC).", "PBEsol states of a free atom in the DFT code (1 atoms): 13 s on 8 vCPUs (AMD EPYC).", "rev-vdW-DF2 single point of a clean slab, with the search for lower states, in the DFT code (8 atoms): 24 s on 16 vCPUs (AMD EPYC).", "rev-vdW-DF2 states of a free atom in the DFT code (1 atoms): 30 s on 8 vCPUs (AMD EPYC).", "RPBE single point of a clean slab, with the search for lower states, in the DFT code (8 atoms): 24 s on 16 vCPUs (AMD EPYC).", "RPBE states of a free atom in the DFT code (1 atoms): 13 s on 8 vCPUs (AMD EPYC)."]}